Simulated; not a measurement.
{"film": "amorphous InGaZnO₄ (cooled at 270 K/ps)", "defect": "an oxygen vacancy", "series": "Oxygen vacancies in amorphous InGaZnO₄ (cooled at 270 K/ps), from site to site", "method": "Plane-wave PAW DFT in our DFT code, at the one k-point (¼, ¼, ¼) and at the film's own fixed lattice. r²SCAN found the structures, with the middle of a smooth cutoff at 330 eV in the searches and then at 540 eV. HSE06, DD-PBE0 and HISS are single points at those structures, at 510 eV. DD-PBE0 has 1/ε∞ = 0.279 of exact exchange, by the film's calculated ε∞, and HISS is a double range-separated hybrid. An even number of electrons was relaxed without spin, and then tested for a lower magnetic state in r²SCAN, but in the hybrids only at saddles with a narrow gap. \"HSE06, relaxed\" is no single point, but has each structure converged again in HSE06. At each charge DFT relaxed starting structures about the site, and for a full shell that stayed there a learned potential proposed more. The lowest form at the site was taken, which needn't be the lowest in the cell. Where hops were searched, it then settled, step by step, into any lower minimum that it reaches with its electrons kept, either over less than 0.2 eV or, if that minimum is no hop away, by a way no higher than its lowest hop. Values are for the settled form unless they say otherwise. A vacancy lies at that O site of the perfect film which is left over when all O are matched to those by the least movement, so it can move while trapped electrons stay on some of the same metals. An ionised one often settles at another site, and its main level then includes that move. Annealing, which wasn't done, would let an ionised one find lower sites and the glass close up further about it, and so raise its levels. A hop moves an O or H by over 1.5 Å to another site, or changes what an H is bonded to. It keeps any trapped electrons at every minimum and saddle on its way, and in r²SCAN has a barrier back of at least 0.15 eV. Its barrier is r²SCAN's highest saddle over the start, with no zero-point energy or correction for images. Where it has several, those within 0.1 eV of that one were tested too, and some lower ones, as where its prefactor is large. Its rate adds the waiting time over any of them that lengthens the wait by a quarter or more in some method. An untested one may still be the slowest. A rate is along that one way, and counts no time in any minimum but the start. A hop's end may fall further. A single hop may be undone, so these aren't the activation energies of diffusion. Climbing-image nudged elastic bands (NEBs) ran towards the likeliest neighbouring minima. A saddle was sought at each hump, and any that converged was relaxed down both sides, until saddles, or NEBs with no hump, joined the two ends, or a few rounds had run. The lowest hops found are given, with each sort of end in turn. Rates are from harmonic transition-state theory with quantum modes and no thermal expansion, times Skodje and Truhlar's tunnelling factor for a parabolic barrier. A prefactor is one saddle's rate divided by exp(−barrier/kT), so it includes the zero-point energy, which the barrier leaves out. Every method's rate has r²SCAN's prefactor, in which any other mode within 15 cm⁻¹ of zero counts as 15. The modes are the whole cell's, at the lower cutoff. Structures and charges are r²SCAN's. In, Ga and Zn count as bonded to O within 2.65, 2.35 and 2.5 Å, and to H within 2.45, 2.2 and 2.25. A bond to O is broken or made if it passes that by 0.15 Å on both sides. Coordinates are in Å from the O, the vacant site, the H or the middle of two H.", "film's_making": "The film is modelled by 8 cubic, periodic and stoichiometric cells of 168 atoms, with no surface and no hydrogen of their own. A learned potential cooled each from a melt, at 270 K/ps from 1,900 to 700 K, at no pressure. r²SCAN relaxed the cells to zero pressure, though a cube keeps a shear stress of about 1 GPa, and aged them: it put a vacancy (neutral, and +2) or a proton at each O, or a hydride beside each metal atom, relaxed, undid that and relaxed again, and kept any form that was over 0.04 eV lower with no O–O or metal–metal bond. A wider search can still find lower ones. A sputtered or ALD film isn't made so, and its structure may differ.", "known_errors": "At 34 sites r²SCAN's search was repeated with twice the effort and another seed. Of their 50 lowest barriers, 37 stayed within 0.05 eV. The rest moved by a median of 24%, and three several-fold, mostly as the defect began in another form. At the full cutoff and with opposite finite differences, 12 hops' r²SCAN prefactors moved by 0.08 of a decade (root mean square; 20%), but the harmonic approximation itself wasn't tested. Converged again in cells eight times as large, in r²SCAN at the lower cutoff, 61 barriers moved by 0.10 eV (root mean square; 12% of their mean), and most where the defect rearranges the film widely. Nine more had saddles whose filled level lay over r²SCAN's conduction edge or within 0.3 eV of it, and at least four of those ionised. Even with their electrons kept at the defect, the nine fell by 25% on average (17% in HSE06 at those structures), and two by over 75%. At the same structures, 31 r²SCAN barriers differed in VASP by 0.05 eV (root mean square; 6%). Against the RPA at the same structures, 36 barriers of defects with H were on average 12% lower in r²SCAN, and 7 to 8% in HSE06 and DD-PBE0, while HISS's scattered by 12%. For 24 of bare vacancies, the root mean square difference was 5% in HSE06 and DD-PBE0, 10% in r²SCAN and 14% in HISS. ", "lab_check": "We found no measured barrier or rate that is known to be this defect's, so these values are unchecked. Models of films' anneals and transistors' drift that were built on like calculations have missed their tests against measurements.", "cell": {"atoms": "In24 Ga24 Zn24 O96", "side_Å": 13.01, "film's_density_g/cm³": 5.75}, "site": "cell 3, site 167 (In2Zn2), an O that was chosen at random, apart from its cell's others", "charges": [{"charge": "+2", "start": {"vacant_O_site_in_the_perfect_film,_which_isn't_the_chosen_one": {"its_metals_(and_how_many_O_each_has)": "Ga at 1.79 Å (4 O), Zn at 1.96 Å (4 O), In at 2.13 Å (5 O)", "Bader_charge_e": -1.3, "electron's_potential_energy_over_the_mean_at_O_eV": 0.13}}, "search": "18 relaxations at neighbouring places, 38 NEBs and 46 saddles", "hops": [{"hop": "the vacancy moves", "saddles_on_the_way": 3, "film's_change": {"furthest_move": "O by 2.35 Å", "move_over_0.5_Å": "11 O, 1 In, 2 Zn and 1 Ga", "bonds_broken": "3 In–O, 1 Ga–O and 5 Zn–O", "bonds_made": "3 In–O, 2 Ga–O and 4 Zn–O"}, "saddle": {"its_unstable_mode_moves_most": "O", "moving_O's_metals": "In at 2.01 Å (4 O), In at 2.06 Å (5 O), Ga at 2.07 Å (5 O)", "atoms_within_3.5_Å_of_the_moving_O_xyz": "O 0.00 0.00 0.00; In 0.78 -1.59 0.96; In 0.65 1.22 -1.53; Ga -1.84 -0.31 0.91; Zn 0.05 1.89 1.79; O -0.93 0.34 2.41; O -1.19 -2.18 0.82; O -0.17 2.69 -0.05; O -2.56 1.21 0.03; O -0.49 0.32 -3.04; O 2.24 -0.07 -2.22; O 1.97 -2.52 -0.55; In -1.27 -1.58 -2.56", "imaginary_wavenumber_cm⁻¹": 120}, "end": {"metals_about_the_emptied_site": "InGaZn"}, "end_over_the_start_eV": {"r²SCAN": -0.61, "HSE06": -0.71, "DD-PBE0": -0.73, "HISS": -0.87}, "barrier_eV": {"r²SCAN": 1.02, "HSE06": 0.97, "DD-PBE0": 0.97, "HISS": 0.95}, "barrier's_range_across_methods": {"eV": 0.07, "percent_of_their_mean": 7}, "zero-point_change_eV": 0.03, "other_saddles_that_slow_it": [{"over_r²SCAN's_highest_eV": {"r²SCAN": -0.02, "HSE06": 0.1, "DD-PBE0": 0.11, "HISS": 0.17}, "imaginary_wavenumber_cm⁻¹": 92, "zero-point_change_eV": 0.0, "prefactor_THz": {"100 °C": 16.0, "250 °C": 17.0, "400 °C": 18.0}}, {"over_r²SCAN's_highest_eV": {"r²SCAN": -0.09, "HSE06": 0.04, "DD-PBE0": 0.05, "HISS": 0.07}, "imaginary_wavenumber_cm⁻¹": 116, "zero-point_change_eV": 0.02, "prefactor_THz": {"100 °C": 22.0, "250 °C": 26.0, "400 °C": 28.0}}], "rates": {"100 °C": {"prefactor_THz": 8.3, "log10_of_the_rate_per_second": {"r²SCAN": -0.9, "HSE06": -1.3, "DD-PBE0": -1.5, "HISS": -1.9}, "range_in_decades": 1.0}, "250 °C": {"prefactor_THz": 10.0, "log10_of_the_rate_per_second": {"r²SCAN": 3.1, "HSE06": 2.8, "DD-PBE0": 2.7, "HISS": 2.4}, "range_in_decades": 0.6}, "400 °C": {"prefactor_THz": 11.0, "log10_of_the_rate_per_second": {"r²SCAN": 5.3, "HSE06": 5.1, "DD-PBE0": 5.0, "HISS": 4.8}, "range_in_decades": 0.4}}, "notes": ["Its rates count the other saddles given too, while the barrier and the prefactor beside them are those of r²SCAN's highest alone. A height over it is from single points at both saddles, as the search left them, with spin tested only at a narrow gap."]}, {"hop": "the vacancy moves", "saddles_on_the_way": 2, "film's_change": {"furthest_move": "O by 1.67 Å", "move_over_0.5_Å": "4 O and 1 Ga", "bonds_broken": "1 In–O and 1 Ga–O", "bonds_made": "1 In–O and 1 Ga–O"}, "saddle": {"its_unstable_mode_moves_most": "O", "moving_O's_metals": "Zn at 1.88 Å (4 O), In at 2.04 Å (5 O)", "atoms_within_3.5_Å_of_the_moving_O_xyz": "O 0.00 0.00 0.00; Zn 0.28 -0.12 1.85; In 1.00 0.17 -1.76; O -2.41 -1.04 -0.95; In 1.31 -2.48 -0.21; O 2.54 -0.90 -0.80; O -0.05 1.89 2.14; O -1.25 -1.34 2.20; O 0.19 -1.86 -2.30; Ga -2.45 -1.52 0.82; Ga -1.35 2.48 1.13; O -0.31 1.18 -3.08", "imaginary_wavenumber_cm⁻¹": 185}, "end": {"metals_about_the_emptied_site": "In2GaZn"}, "end_over_the_start_eV": {"r²SCAN": -0.49, "HSE06": -0.61, "DD-PBE0": -0.63, "HISS": -0.73}, "barrier_eV": {"r²SCAN": 1.05, "HSE06": 1.02, "DD-PBE0": 0.99, "HISS": 0.84}, "barrier's_range_across_methods": {"eV": 0.21, "percent_of_their_mean": 21}, "zero-point_change_eV": 0.05, "rates": {"100 °C": {"prefactor_THz": 3.4, "log10_of_the_rate_per_second": {"r²SCAN": -1.7, "HSE06": -1.3, "DD-PBE0": -0.8, "HISS": 1.1}, "range_in_decades": 2.8}, "250 °C": {"prefactor_THz": 5.0, "log10_of_the_rate_per_second": {"r²SCAN": 2.6, "HSE06": 2.8, "DD-PBE0": 3.2, "HISS": 4.6}, "range_in_decades": 2.0}, "400 °C": {"prefactor_THz": 5.9, "log10_of_the_rate_per_second": {"r²SCAN": 4.9, "HSE06": 5.1, "DD-PBE0": 5.4, "HISS": 6.5}, "range_in_decades": 1.5}}, "notes": ["At the end, relaxing in HSE06 led to another structure, with a move of 0.8 Å, so that has no value."]}, {"hop": "the vacancy moves", "saddles_on_the_way": 3, "at_the_highest": "a rearrangement on the way", "film's_change": {"furthest_move": "O by 1.67 Å", "move_over_0.5_Å": "9 O, 3 In and 4 Zn", "bonds_broken": "2 In–O and 5 Zn–O", "bonds_made": "5 In–O, 1 Ga–O and 2 Zn–O"}, "saddle": {"its_unstable_mode_moves_most": "O", "moving_O's_metals": "Zn at 1.88 Å (4 O), In at 2.04 Å (5 O), Zn at 2.34 Å (4 O), In at 2.47 Å (6 O)", "atoms_within_3.5_Å_of_the_moving_O_xyz": "O 0.00 0.00 0.00; Zn 0.99 -1.59 -0.05; In -1.17 1.29 -1.07; Zn 1.63 0.99 -1.35; In -1.84 -0.85 1.41; O -2.77 0.00 -0.30; O 0.17 -1.88 2.07; O 0.46 2.51 -1.38; O 2.76 -1.43 0.81; O 3.04 1.26 -0.10; O 0.39 -3.16 -0.86; O -1.91 0.53 -2.88", "imaginary_wavenumber_cm⁻¹": 126}, "end": {"metals_about_the_emptied_site": "InZn2"}, "end_over_the_start_eV": {"r²SCAN": 0.82, "HSE06": 0.91, "DD-PBE0": 0.92, "HISS": 0.92}, "barrier_eV": {"r²SCAN": 1.19, "HSE06": 1.27, "DD-PBE0": 1.29, "HISS": 1.31}, "barrier's_range_across_methods": {"eV": 0.13, "percent_of_their_mean": 10}, "zero-point_change_eV": 0.01, "rates": {"100 °C": {"prefactor_THz": 73.0, "log10_of_the_rate_per_second": {"r²SCAN": -2.1, "HSE06": -3.3, "DD-PBE0": -3.5, "HISS": -3.9}, "range_in_decades": 1.7}, "250 °C": {"prefactor_THz": 88.0, "log10_of_the_rate_per_second": {"r²SCAN": 2.5, "HSE06": 1.7, "DD-PBE0": 1.5, "HISS": 1.3}, "range_in_decades": 1.2}, "400 °C": {"prefactor_THz": 96.0, "log10_of_the_rate_per_second": {"r²SCAN": 5.1, "HSE06": 4.4, "DD-PBE0": 4.3, "HISS": 4.1}, "range_in_decades": 1.0}}}], "notes": ["At the start, relaxing in HSE06 led to another structure, with a move of 0.8 Å, so that has no value."]}, {"charge": "0", "start": {"vacant_O_site_in_the_perfect_film": {"its_metals_(and_how_many_O_each_has)": "Zn at 1.87 Å (4 O), Zn at 1.98 Å (5 O), In at 2.08 Å (6 O), In at 2.22 Å (6 O)", "Bader_charge_e": -1.28, "electron's_potential_energy_over_the_mean_at_O_eV": 0.01}, "trapped_electrons": {"of_the_highest_filled_level": "Zn with 3 O has 18% (and gains 0.53 e), In with 5 O has 12% (and gains 0.42 e), Zn with 4 O has 10% (and gains 0.21 e)", "closest_of_those_metals": "Zn–Zn at 2.76 Å, against 3.17 in the perfect film"}}, "search": "13 relaxations at neighbouring places, 16 NEBs and 13 saddles", "ionising": "It can give electrons to the conduction band. In r²SCAN the lowest such way found has its top 0.46 eV over the start. That is only an upper bound, and has no rate, since the band lies well over its true edge at this k-point. That way is lower than any hop that was found at this charge, so in r²SCAN it would probably ionise first.", "hops": [{"hop": "the vacancy moves", "saddles_on_the_way": 1, "film's_change": {"furthest_move": "O by 2.91 Å", "move_over_0.5_Å": "2 O and 1 Zn", "bonds_broken": "3 In–O and 1 Zn–O", "bonds_made": "2 In–O and 3 Zn–O"}, "saddle": {"its_unstable_mode_moves_most": "O", "moving_O's_metals": "In at 2.07 Å (5 O), In at 2.09 Å (5 O), Zn at 2.10 Å (4 O)", "atoms_within_3.5_Å_of_the_moving_O_xyz": "O 0.00 0.00 0.00; In -1.72 1.13 -0.29; In 1.59 -1.28 -0.44; Zn 0.86 0.76 1.77; O 0.00 -2.59 0.64; O -0.30 2.73 -0.46; In -1.27 -1.38 2.09; O 2.43 -0.49 1.30; In -0.60 -0.40 -2.75; O -2.89 -0.69 0.70; O 2.82 0.43 -1.30; O -2.57 0.15 -1.91; O -1.44 -2.32 -2.06; O 2.22 2.31 1.31", "imaginary_wavenumber_cm⁻¹": 204}, "end": {"trapped_electrons": {"of_the_highest_filled_level": "In with 3 O has 20% (and gains 0.72 e), In with 5 O has 11% (and gains 0.44 e)", "closest_of_those_metals": "In–In at 2.82 Å, against 3.44 in the perfect film"}, "metals_about_the_emptied_site": "In3"}, "end_over_the_start_eV": {"r²SCAN": -1.57, "HSE06": -1.64, "DD-PBE0": -1.7, "HISS": -1.92, "HSE06, relaxed": -1.64}, "barrier_eV": {"r²SCAN": 1.01, "HSE06": 1.23, "DD-PBE0": 1.34, "HISS": 1.57, "HSE06, relaxed": 1.22}, "barrier's_range_across_methods": {"eV": 0.56, "percent_of_their_mean": 44}, "zero-point_change_eV": -0.05, "rates": {"100 °C": {"prefactor_THz": 200.0, "log10_of_the_rate_per_second": {"HSE06": -2.4, "DD-PBE0": -3.9, "HISS": -6.9, "HSE06, relaxed": -2.2}, "range_in_decades": 4.7}, "250 °C": {"prefactor_THz": 180.0, "log10_of_the_rate_per_second": {"HSE06": 2.4, "DD-PBE0": 1.3, "HISS": -0.9, "HSE06, relaxed": 2.5}, "range_in_decades": 3.4}, "400 °C": {"prefactor_THz": 170.0, "log10_of_the_rate_per_second": {"HSE06": 5.0, "DD-PBE0": 4.2, "HISS": 2.5, "HSE06, relaxed": 5.1}, "range_in_decades": 2.6}}, "notes": ["At the saddle, in r²SCAN, the highest filled level lies over the conduction edge or within 0.3 eV of it, so in a larger cell the band may take its electrons."]}]}], "note_on_the_runs": "A run of rough relaxations has up to four, with the time of all and the steps of the longest.", "run_times": ["rough r²SCAN relaxations of a search, in our DFT code, 10 runs (167 atoms): 91 to 399 s each on 8 vCPUs (AMD EPYC).", "rough r²SCAN bands, with their saddles and descents, in our DFT code, 54 runs (167 atoms): 109 to 1,957 s each on 8 vCPUs (AMD EPYC).", "r²SCAN saddle search and single point, in our DFT code, 4 runs (167 atoms): 313 to 484 s each on 8 vCPUs (AMD EPYC).", "single points in HSE06, DD-PBE0, HISS, with the search for lower states, in our DFT code, 8 runs (167 atoms): 37 to 105 s each on one H200.", "HSE06 saddle search and single point, in our DFT code, 4 runs (167 atoms): 28 to 31 s each on one H200.", "r²SCAN relaxation and single point, in our DFT code, 5 runs (167 atoms): 257 to 312 s each on 8 vCPUs (AMD EPYC).", "HSE06 relaxation and single point, in our DFT code, 4 runs (167 atoms): 23 to 43 s each on one H200.", "the whole cell's rough r²SCAN force constants, by finite differences, in our DFT code, 6 runs (167 atoms): 166 to 177 s each on one H200.", "the whole cell's rough r²SCAN force constants, by finite differences, in our DFT code, 3 runs (167 atoms): 174 to 197 s each on one H100.", "single points in r²SCAN, HSE06, DD-PBE0, HISS, with the search for lower states, in our DFT code, 5 runs (167 atoms): 42 to 55 s each on one H100."]}